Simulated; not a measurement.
{"material": "Fd-3m Lu₂Sn₂O₇(110) on Fm-3m PbSe(110)", "family": "junctions of semiconductors and insulators", "design": {"substrate": "PbSe", "film": "Lu2Sn2O7", "fit": 1}, "method": "One abrupt interface between two stoichiometric slabs in vacuum, at 0 K, with the film strained to the substrate. Indices are on the axes of each space group's standard setting. Each crystal was relaxed beforehand in r²SCAN+rVV10 in VASP. The learned potential PET-MAD ranked its faces and endings, and with D3 chose the arrangement, and but for magnetic metals and some other magnets set the film's thinning and inner displacements and each slab's far face, which DFT holds as they are. r²SCAN+rVV10 in our DFT code (PAW, 480 eV, dipole correction) relaxed up to 6 Å on each side of the interface, and the same atoms of each slab alone, for up to three pairs of endings. The values are those of the pair with the highest work of separation less the cost of its two cuts, which is the potential's less what the bare slabs gain in DFT. Band edges are those of the unstrained bulk crystals in HSE06, plus any spin–orbit shift, lined up by the atoms' potentials in each slab's middle, and followed to the interface along any field there. The spin–orbit shifts of PbSe are HSE06's own, on that build. They're how far the whole zone's edges move, against the mean potential, when the coupling is turned on. The spin–orbit shifts of Lu₂Sn₂O₇ are from r²SCAN in VASP.", "check_against_measurements": {"summary": "The valence offsets were compared with published measurements on 103 pairs, whatever face was measured, and the conduction offsets on 40, many of them derived from measured gaps. They were 0.91 and 0.93 eV off (root mean square). Half of the valence offsets were within 0.38 eV, but 19 missed by over 1 eV, and the worst by 3.9 eV. Sorted afterwards, those with a face that is said to be made neutral by a partly filled plane, or with a warning of a field, did no better than predicting no change, and those with a gap of over 6 eV were about 1.2 eV off. The work and the dipole are unchecked. About a fifth of the library was added after this comparison: most of its magnets, ordered alloys and semimetals, every crystal of over 24 atoms, and those with Pr, Nd or a noble gas.", "properties": {"valence offset": {"bar": "missed, with a mean error in a change of 0.92 eV, against a bar of 0.35 and 1.76 for predicting no change", "least_change_taken_as_resolved": "0.95 eV"}, "conduction offset": {"bar": "missed, with a mean error in a change of 0.70 eV, against a bar of 0.35 and 1.42 for predicting no change", "least_change_taken_as_resolved": "0.95 eV"}}}, "known_limit": "Where our DFT code holds a lanthanide's 4f shell in the core, it uses pslibrary's PAW files with an added f projector. That projector was set by agreement with VASP, so a repeat in VASP isn't wholly independent. Our DFT code often warns that a k-mesh, which is shifted off Γ, lacks the crystal's symmetry. For 107 bulk crystals with that warning, the HSE06 gaps were within 0.1 eV of VASP's. Its effect on the slabs is untested.", "warnings": ["The 4f electrons of Lu are held in the core, as for a trivalent atom, by pslibrary's PAW files with an added f projector that was set by agreement with VASP.", "Nothing tests how far the two crystals would react in time, or whether this interface could be grown. Other faces, endings or oxygen contents can give very different values."], "caution": "Some of these results are doubtful; see the notes after them.", "substrate": {"formula": "PbSe", "space_group": "Fm-3m", "lattice_lengths_A": [6.145, 6.145, 6.145], "face": "(110)", "cells_in_the_ending": 1, "outer_planes_before_relaxing": "PbSe, PbSe at 2.2 Å", "on_the_relaxed_bare_face": "each element's outermost atom lies at a depth of 0.0 Å for Se and 0.0 Å for Pb", "hse06_gap_eV": 0.15, "r2scan_rvv10_gap_without_spin_orbit_coupling_eV": 0.57, "spin_orbit_coupling_included": true, "bare_ionisation_energy_eV": 4.62, "bare_electron_affinity_eV": 4.46}, "film": {"formula": "Lu2Sn2O7", "space_group": "Fd-3m", "lattice_lengths_A": [10.24, 10.24, 10.24], "face": "(110)", "cells_in_the_ending": 1, "outer_planes_before_relaxing": "LuSnO₂, O₂ at 0.5 Å, Lu₂Sn₂O₆ at 2.0 Å (the cut goes through a plane of Lu₂Sn₂O₄, and leaves it partly filled, with LuSnO₂)", "on_the_relaxed_bare_face": "each element's outermost atom lies at a depth of 0.0 Å for O, 0.1 Å for Sn and 0.3 Å for Lu", "note": "The lattice lengths are the unstrained crystal's, and the bare levels the strained film's.", "hse06_gap_eV": 4.45, "r2scan_rvv10_gap_without_spin_orbit_coupling_eV": 3.46, "spin_orbit_coupling_included": true, "bare_ionisation_energy_eV": 7.27, "bare_electron_affinity_eV": 2.82}, "fit": "1 cell of Lu₂Sn₂O₇(110) on 3 of PbSe(110), with [1-10] along [1-1-2], in 80.1 Å² and 176 atoms; the film is strained by +3.9% and +3.9% in the plane and −2.5% along its normal", "values": {"valence_offset_eV": -2.72, "conduction_offset_eV": 1.58, "work_of_separation_J_per_m2": 0.66, "shortest_distance_across_A": 2.21, "interface_dipole_eV": -0.06, "alignment": "straddling (type I), with the lower conduction edge in PbSe and the higher valence edge in PbSe"}, "standard_errors": {}, "definitions": {"valence_offset_eV": "The film's valence edge less the substrate's.", "conduction_offset_eV": "The film's conduction edge less the substrate's.", "work_of_separation_J_per_m2": "The energy to part the interface into two relaxed slabs, with the film still strained.", "shortest_distance_across_A": "The shortest distance between an atom of the substrate and one of the film.", "interface_dipole_eV": "How far joining raises the film's levels against the substrate's, from where a common vacuum level puts them."}, "search": ["the learned potential PET-MAD, with D3's dispersion, relaxed 32 placings, and has a work of separation of 0.62 J/m² for this one", "PbSe ends, before relaxing and in one cell of its face, in PbSe, PbSe at 2.2 Å", "Lu₂Sn₂O₇ ends, before relaxing and in one cell of its face, in LuSnO₂, O₂ at 0.5 Å, Lu₂Sn₂O₆ at 2.0 Å (the cut goes through a plane of Lu₂Sn₂O₄, and leaves it partly filled, with LuSnO₂)"], "other_endings": [], "bonding": "shortest distance across 2.21 Å (O–Pb, the film's atom first); contacts within 1.17 times their covalent radii and 0.7 Å of both atoms' shortest: O–Pb 1.2 per nm² at 2.21 Å, Sn–Se 1.2 per nm² at 2.53 Å", "structure": {"cell_A": [[4.345, 6.145, 0.0], [-8.69, 6.145, 0.0], [0.0, 0.0, 56.0]], "symbols": "Pb Se Pb Se Pb Se Pb Se Pb Se Pb Se Pb Se Pb Se Pb Se Pb Se Pb Se Pb Se Pb Se Pb Se Pb Se Pb Se Pb Se Pb Se Pb Se Pb Se Pb Se Pb Se Pb Se Pb Se Pb Se Pb Se Pb Se Pb Se Pb Se Pb Se Pb Se Pb Se Pb Se O O Lu Sn O O Lu Lu Sn Sn O O O O O O O O O O Lu Lu Sn Sn O O O O Lu Lu Sn Sn O O O O O O O O O O Lu Lu Sn Sn O O O O Lu Lu Sn Sn O O O O O O O O O O Lu Lu Sn Sn O O O O Lu Lu Sn Sn O O O O O O O O O O Lu Lu Sn Sn O O O O Lu Lu Sn Sn O O O O O O O O Lu Sn O O", "substrate_atoms": 66, "positions_from_the_learned_potential_A": [[-4.34, 6.34, 7.23], [-4.35, 9.13, 7.2], [-2.18, 9.23, 9.14], [-2.17, 6.14, 9.16], [-4.34, 6.17, 11.55], [-4.34, 9.18, 11.55], [-2.17, 9.22, 13.63], [-2.17, 6.14, 13.63], [-4.35, 6.14, 15.8], [-4.35, 9.22, 15.8], [-2.17, 9.22, 17.98], [-2.17, 6.14, 17.98], [-4.35, 6.14, 20.15], [-4.35, 9.22, 20.15], [-2.17, 9.22, 22.32], [-2.17, 6.14, 22.32], [-4.36, 6.22, 24.5], [-4.36, 9.21, 24.44], [-1.98, 9.24, 26.76], [-1.95, 6.17, 26.76], [-4.31, 6.13, 28.9], [-4.47, 9.17, 28.54], [0.0, 0.2, 7.23], [-0.0, 2.99, 7.2], [2.17, 3.08, 9.14], [-6.52, 6.14, 9.16], [0.0, 0.03, 11.55], [0.0, 3.04, 11.55], [2.17, 3.07, 13.63], [-6.52, 6.14, 13.63], [0.0, 0.0, 15.8], [0.0, 3.07, 15.8], [2.17, 3.07, 17.98], [-6.52, 6.14, 17.98], [0.0, 0.0, 20.15], [0.0, 3.07, 20.15], [2.17, 3.07, 22.32], [-6.52, 6.14, 22.32], [-4.32, 12.26, 24.42], [-0.05, 3.04, 24.38], [1.91, 3.04, 26.73], [-6.5, 6.15, 26.68], [4.23, 6.23, 28.58], [-0.09, 2.96, 28.82], [0.0, 6.34, 7.23], [-0.0, 9.13, 7.2], [-2.18, 3.08, 9.14], [2.17, 6.14, 9.16], [0.0, 6.17, 11.55], [0.0, 9.18, 11.55], [-2.17, 3.07, 13.63], [2.17, 6.14, 13.63], [0.0, 6.14, 15.8], [-4.35, 3.07, 15.8], [-2.17, 3.07, 17.98], [2.17, 6.14, 17.98], [0.0, 6.14, 20.15], [-4.35, 3.07, 20.15], [-2.17, 3.07, 22.32], [2.17, 6.14, 22.32], [-0.06, 6.16, 24.44], [-0.02, 9.22, 24.42], [-2.2, 3.12, 26.87], [2.06, 6.14, 26.78], [0.03, 6.28, 28.86], [0.01, 9.17, 28.86], [-4.88, 7.44, 48.8], [-2.84, 10.33, 48.8], [-7.07, 6.56, 48.49], [-4.76, 9.52, 48.62], [3.61, 5.45, 48.49], [1.86, 2.98, 48.48], [-1.74, 9.68, 46.86], [-3.9, 6.62, 46.86], [2.72, 6.44, 46.97], [0.63, 3.49, 46.97], [-6.18, 5.92, 46.77], [-1.89, 7.49, 46.8], [0.91, 5.51, 46.95], [-0.05, 1.58, 47.35], [-4.15, 9.09, 46.8], [-3.89, 4.29, 47.04], [3.65, 5.64, 45.36], [1.7, 7.64, 45.68], [-0.84, 4.06, 45.69], [1.7, 2.88, 45.36], [-0.62, 6.59, 45.37], [-7.0, 6.48, 44.91], [-4.96, 9.66, 45.09], [-2.85, 3.56, 45.41], [-4.82, 7.57, 44.82], [-2.89, 5.57, 44.89], [-0.41, 9.07, 44.89], [-2.95, 10.22, 44.82], [0.44, 3.51, 43.39], [2.63, 6.62, 43.39], [-3.8, 6.56, 43.37], [-1.65, 9.6, 43.36], [0.51, 5.79, 43.45], [0.44, 1.23, 43.33], [-5.69, 5.56, 43.34], [-1.99, 7.56, 43.33], [-2.01, 2.97, 43.5], [-5.76, 10.23, 43.37], [-2.91, 5.57, 41.85], [-4.76, 7.56, 41.85], [-2.92, 10.2, 41.85], [-0.41, 9.07, 41.85], [-7.1, 6.56, 41.62], [-0.58, 6.56, 41.62], [-2.75, 3.49, 41.62], [-4.92, 9.63, 41.62], [1.75, 7.55, 41.39], [3.61, 5.57, 41.39], [1.76, 2.93, 41.39], [-0.75, 4.05, 41.39], [-1.67, 9.63, 39.85], [-3.84, 6.56, 39.85], [2.68, 6.56, 39.85], [0.51, 3.49, 39.85], [-5.99, 5.78, 39.85], [-1.69, 7.35, 39.85], [0.84, 5.57, 39.85], [0.17, 1.41, 39.86], [-4.16, 9.07, 39.85], [-3.52, 4.06, 39.85], [3.61, 5.57, 38.32], [1.76, 7.56, 38.32], [-0.74, 4.05, 38.32], [1.76, 2.92, 38.32], [-0.58, 6.56, 38.09], [-7.1, 6.56, 38.09], [-4.93, 9.63, 38.09], [-2.75, 3.49, 38.09], [-4.76, 7.55, 37.86], [-2.91, 5.57, 37.86], [-0.41, 9.07, 37.86], [-2.92, 10.2, 37.86], [0.34, 3.5, 36.3], [2.66, 6.49, 36.39], [-3.79, 6.57, 36.35], [-1.66, 9.61, 36.34], [0.51, 5.77, 36.26], [0.4, 1.21, 36.39], [-5.7, 5.58, 36.36], [-1.97, 7.56, 36.35], [-2.02, 3.0, 36.2], [-5.67, 10.27, 36.31], [-2.87, 5.58, 34.81], [-4.76, 7.61, 34.89], [-2.94, 10.19, 34.83], [-0.41, 9.1, 34.83], [-6.99, 6.55, 34.83], [-0.61, 6.64, 34.37], [-2.84, 3.57, 34.31], [-4.93, 9.64, 34.55], [1.63, 7.66, 33.97], [3.63, 5.6, 34.25], [1.71, 2.87, 34.4], [-0.81, 4.03, 34.07], [-1.7, 9.73, 32.87], [-3.87, 6.57, 32.9], [2.68, 6.5, 32.72], [0.67, 3.48, 32.78], [-6.09, 5.96, 33.08], [-1.86, 7.52, 32.9], [0.9, 5.49, 32.7], [-0.01, 1.57, 32.45], [-4.2, 9.04, 32.76], [-3.86, 4.28, 32.68], [3.31, 5.63, 31.0], [2.04, 2.89, 31.4], [-6.93, 6.67, 31.35], [-4.75, 9.81, 31.01], [-4.84, 6.85, 30.89], [-2.84, 10.65, 31.07]], "relaxed_positions_A": [[-4.34, 6.34, 7.23], [-4.35, 9.13, 7.2], [-2.18, 9.23, 9.14], [-2.17, 6.14, 9.16], [-4.34, 6.17, 11.55], [-4.34, 9.18, 11.55], [-2.17, 9.22, 13.63], [-2.17, 6.14, 13.63], [-4.35, 6.14, 15.8], [-4.35, 9.22, 15.8], [-2.17, 9.22, 17.98], [-2.17, 6.14, 17.98], [-4.35, 6.14, 20.15], [-4.35, 9.22, 20.15], [-2.17, 9.22, 22.32], [-2.17, 6.14, 22.32], [-4.36, 6.24, 24.47], [-4.36, 9.2, 24.46], [-1.97, 9.26, 26.74], [-1.97, 6.17, 26.7], [-4.27, 6.12, 28.9], [-4.45, 9.17, 28.55], [0.0, 0.2, 7.23], [-0.0, 2.99, 7.2], [2.17, 3.08, 9.14], [-6.52, 6.14, 9.16], [0.0, 0.03, 11.55], [0.0, 3.04, 11.55], [2.17, 3.07, 13.63], [-6.52, 6.14, 13.63], [0.0, 0.0, 15.8], [0.0, 3.07, 15.8], [2.17, 3.07, 17.98], [-6.52, 6.14, 17.98], [0.0, 0.0, 20.15], [0.0, 3.07, 20.15], [2.17, 3.07, 22.32], [-6.52, 6.14, 22.32], [-4.33, 12.28, 24.4], [-0.05, 3.03, 24.4], [1.92, 3.06, 26.72], [-6.48, 6.15, 26.75], [4.2, 6.27, 28.56], [-0.09, 3.01, 28.83], [0.0, 6.34, 7.23], [-0.0, 9.13, 7.2], [-2.18, 3.08, 9.14], [2.17, 6.14, 9.16], [0.0, 6.17, 11.55], [0.0, 9.18, 11.55], [-2.17, 3.07, 13.63], [2.17, 6.14, 13.63], [0.0, 6.14, 15.8], [-4.35, 3.07, 15.8], [-2.17, 3.07, 17.98], [2.17, 6.14, 17.98], [0.0, 6.14, 20.15], [-4.35, 3.07, 20.15], [-2.17, 3.07, 22.32], [2.17, 6.14, 22.32], [-0.05, 6.18, 24.41], [-0.01, 9.22, 24.44], [-2.21, 3.15, 26.84], [2.07, 6.15, 26.73], [0.01, 6.26, 28.78], [-0.0, 9.15, 28.86], [-4.87, 7.42, 48.75], [-2.83, 10.31, 48.75], [-7.06, 6.54, 48.44], [-4.74, 9.5, 48.57], [3.62, 5.43, 48.44], [1.88, 2.96, 48.43], [-1.73, 9.66, 46.81], [-3.89, 6.6, 46.81], [2.74, 6.42, 46.92], [0.65, 3.47, 46.92], [-6.17, 5.9, 46.72], [-1.88, 7.47, 46.75], [0.92, 5.49, 46.9], [-0.04, 1.56, 47.3], [-4.14, 9.07, 46.75], [-3.88, 4.27, 46.99], [3.66, 5.62, 45.31], [1.71, 7.62, 45.63], [-0.82, 4.04, 45.64], [1.71, 2.86, 45.31], [-0.6, 6.57, 45.32], [-6.99, 6.47, 44.86], [-4.95, 9.64, 45.04], [-2.84, 3.54, 45.36], [-4.81, 7.56, 44.77], [-2.87, 5.55, 44.84], [-0.4, 9.05, 44.84], [-2.94, 10.2, 44.77], [0.45, 3.49, 43.34], [2.64, 6.6, 43.34], [-3.79, 6.54, 43.32], [-1.64, 9.58, 43.31], [0.52, 5.77, 43.4], [0.46, 1.21, 43.28], [-5.67, 5.54, 43.29], [-1.98, 7.54, 43.28], [-2.0, 2.95, 43.45], [-5.75, 10.21, 43.32], [-2.9, 5.55, 41.8], [-4.75, 7.54, 41.8], [-2.9, 10.18, 41.8], [-0.4, 9.05, 41.8], [-7.09, 6.54, 41.57], [-0.57, 6.54, 41.57], [-2.74, 3.47, 41.57], [-4.91, 9.61, 41.57], [1.77, 7.53, 41.34], [3.62, 5.55, 41.34], [1.77, 2.91, 41.34], [-0.73, 4.03, 41.34], [-1.65, 9.61, 39.8], [-3.83, 6.54, 39.8], [2.69, 6.54, 39.8], [0.52, 3.47, 39.8], [-5.98, 5.76, 39.8], [-1.67, 7.33, 39.8], [0.85, 5.55, 39.8], [0.19, 1.39, 39.81], [-4.14, 9.05, 39.8], [-3.51, 4.04, 39.8], [3.62, 5.55, 38.27], [1.77, 7.54, 38.27], [-0.73, 4.03, 38.27], [1.77, 2.9, 38.27], [-0.57, 6.54, 38.04], [-7.09, 6.54, 38.04], [-4.91, 9.61, 38.04], [-2.74, 3.47, 38.04], [-4.75, 7.53, 37.81], [-2.9, 5.55, 37.81], [-0.4, 9.05, 37.81], [-2.91, 10.18, 37.81], [0.2, 3.49, 36.2], [2.71, 6.35, 36.38], [-3.76, 6.56, 36.31], [-1.66, 9.62, 36.3], [0.52, 5.75, 36.23], [0.39, 1.19, 36.37], [-5.69, 5.59, 36.33], [-1.94, 7.55, 36.33], [-2.03, 3.03, 36.15], [-5.59, 10.28, 36.28], [-2.86, 5.6, 34.75], [-4.76, 7.62, 34.87], [-2.93, 10.18, 34.78], [-0.4, 9.09, 34.79], [-6.88, 6.71, 34.82], [-0.57, 6.77, 34.33], [-2.85, 3.59, 34.26], [-4.91, 9.66, 34.51], [1.54, 7.72, 33.81], [3.52, 5.59, 34.25], [1.72, 2.86, 34.4], [-0.8, 3.93, 34.07], [-1.71, 9.78, 32.86], [-3.87, 6.6, 32.88], [2.66, 6.5, 32.7], [0.67, 3.46, 32.76], [-6.08, 5.98, 33.09], [-1.88, 7.57, 32.91], [0.87, 5.47, 32.74], [0.02, 1.52, 32.47], [-4.22, 9.02, 32.72], [-3.9, 4.33, 32.66], [3.27, 5.61, 31.0], [2.05, 2.87, 31.41], [-6.92, 6.66, 31.36], [-4.75, 9.81, 30.98], [-4.85, 6.83, 30.91], [-2.85, 10.67, 31.13]], "largest_force_eV_per_A": 0.07}, "notes_on_the_results": {"warnings": ["Spin–orbit coupling may close or invert PbSe's gap, so its edges may be out by a few tenths of an eV.", "In the slab of Lu₂Sn₂O₇, the elements' potentials have shifted from the bulk's by amounts that differ by 0.41 eV, and their mean places its edges.", "Lu₂Sn₂O₇'s bare levels, and so the dipole, are those of its partly filled plane, and may be far from a real surface's. So may the line-up, where the crystals hardly bond.", "The comparison with measurements had no search of the whole zone, and took every spin–orbit shift from r²SCAN, so it doesn't test how the edges of PbSe are found here."]}, "run_times": ["structure search with the learned potential PET-MAD and D3 (176 atoms): 607 s on 16 vCPUs (AMD EPYC).", "r²SCAN+rVV10 potentials and edges of a bulk crystal in our DFT code (2 atoms): 4 s on 16 vCPUs (AMD EPYC).", "HSE06 band edges of a bulk crystal in our DFT code (2 atoms): 6 s on 16 vCPUs (AMD EPYC).", "r²SCAN+rVV10 potentials and edges of a bulk crystal in our DFT code (22 atoms): 13 s on 16 vCPUs (Intel Xeon).", "HSE06 band edges of a bulk crystal in our DFT code (22 atoms): 126 s on 60 vCPUs (AMD EPYC).", "r²SCAN+rVV10 relaxation of a slab in our DFT code, 3 runs (110 to 176 atoms): 305 to 4,028 s each on 16 vCPUs (AMD EPYC).", "r²SCAN+rVV10 single point of a slab in our DFT code, 2 runs (110 to 176 atoms): 147 to 1,563 s each on 16 vCPUs (AMD EPYC).", "r²SCAN+rVV10 relaxation of a slab in our DFT code (66 atoms): 33 s on 16 vCPUs (AMD EPYC).", "r²SCAN+rVV10 single point of a slab in our DFT code (66 atoms): 49 s on 16 vCPUs (AMD EPYC).", "HSE06 band edges of PbSe, at listed points and over the zone, in our DFT code (2 atoms): 9 s on 16 vCPUs (Intel Xeon).", "HSE06 band edges of PbSe over the zone, without and with spin–orbit coupling, each started from r²SCAN, in our DFT code (2 atoms): 41 s on 16 vCPUs (Intel Xeon).", "HSE06 band edges of Lu₂Sn₂O₇, at listed points and over the zone, in our DFT code (22 atoms): 23 s on 16 vCPUs (AMD EPYC)."]}